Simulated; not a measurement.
{"material": "C2/c Pd₅B₂(100) on P4₂/nmc HfO₂(100)", "family": "metals on semiconductors and insulators", "design": {"substrate": "HfO2 P4_2/nmc", "film": "Pd5B2", "fit": 1}, "method": "One abrupt interface between two stoichiometric slabs in vacuum, at 0 K, with the film strained to the substrate. Indices are on the axes of each space group's standard setting. Each crystal was relaxed beforehand in r²SCAN+rVV10 in VASP. The learned potential PET-MAD ranked its faces and endings, and with D3 chose the arrangement, and but for magnetic metals and some other magnets set the film's thinning and inner displacements and each slab's far face, which DFT holds as they are. r²SCAN+rVV10 in our DFT code (PAW, 480 eV, dipole correction) relaxed up to 6 Å on each side of the interface, and the same atoms of each slab alone, for up to three pairs of endings. The values are those of the pair with the highest work of separation less the cost of its two cuts, which is the potential's less what the bare slabs gain in DFT. Band edges are those of the unstrained bulk crystals in HSE06, plus any spin–orbit shift from r²SCAN in VASP, lined up by the atoms' potentials in each slab's middle, and followed to the interface along any field there.", "check_against_measurements": {"summary": "The barriers were compared with published measurements on 249 pairs, whatever face was measured and with a pair's two barriers related by its measured gap, and were 0.45 eV off for electrons and 0.53 for holes (root mean square), with the largest misses on wide gaps. Their differences between two substrates under one metal beat predicting none, though for electrons only narrowly without the gaps of over 5 eV, but those between two metals on one substrate didn't: they were 0.44 eV off against 0.38, though 70% of those measured at 0.2 eV or more had the right sign. The works were compared with those of 62 pairs, mostly from liquid drops on ceramics or glass and then raised by 28% (the median by which the solid metals' calculated surface energies exceed their liquids' measured surface tensions), and were 0.76 J/m² too high on average, most of all on nitrides, SiC and diamond, and their differences were worse than predicting none (1.04 against 0.54 J/m²). The dipole is unchecked. Where two metals' barriers were calculated to differ by 0.65 eV or more, the measured difference was typically a third of that, so a ranking of metals is the calculation's, and may not hold in real contacts. The 25 electron barriers that were calculated at 0.6 eV or less, with 1.5 eV or more for holes, were 0.5 eV too low on average. About a fifth of the library was added after this comparison: most of its magnets, ordered alloys and semimetals, every crystal of over 24 atoms, and those with Pr, Nd or a noble gas. Eleven electron barriers with those metals, seven of them Cr's, were then 0.77 eV off, or 0.43 without Cr on BN, which was 2.2 eV too low. Three more were stopped unfinished.", "properties": {"electron barrier": {"bar": "missed, with an error in a change of substrate of 0.63 eV, against a bar of 0.40 and 1.31 for predicting no change", "least_change_taken_as_resolved": "0.65 eV"}, "hole barrier": {"bar": "missed, with an error in a change of substrate of 0.80 eV, against a bar of 0.40 and 1.71 for predicting no change", "least_change_taken_as_resolved": "0.8 eV"}}, "failed": {"a barrier's change between two metals on one substrate": "an error of 0.44 eV, against a bar of 0.40 and 0.38 for predicting no change", "work of separation": "an error in a change of 1.04 J/m², against a bar of 0.45 and 0.54 for predicting no change"}}, "known_limit": "Against measurements of liquid metals on crystals with a gap, this method's works of separation did worse than predicting no change. They are those of ideal, clean faces, and can be many times the measured ones, above all on diamond, SiC and nitrides.", "warnings": ["Nothing tests how far the two crystals would react in time, or whether this interface could be grown. Other faces, endings or oxygen contents can give very different values."], "caution": "Some of these results are doubtful; see the notes after them.", "substrate": {"formula": "HfO2", "space_group": "P4_2/nmc", "lattice_lengths_A": [3.564, 3.564, 5.152], "face": "(100)", "cells_in_the_ending": 1, "outer_planes_before_relaxing": "HfO₂, HfO₂ at 1.8 Å", "on_the_relaxed_bare_face": "each element's outermost atom lies at a depth of 0.0 Å for O and 0.3 Å for Hf", "hse06_gap_eV": 6.3, "r2scan_rvv10_gap_without_spin_orbit_coupling_eV": 5.16, "spin_orbit_coupling_included": true, "bare_ionisation_energy_eV": 7.18, "bare_electron_affinity_eV": 0.88}, "film": {"formula": "Pd5B2", "space_group": "C2/c", "lattice_lengths_A": [12.818, 4.963, 5.477], "face": "(100)", "cells_in_the_ending": 1, "outer_planes_before_relaxing": "Pd₂, Pd₂B₂ at 1.4 Å, Pd₂ at 2.7 Å", "on_the_relaxed_bare_face": "each element's outermost atom lies at a depth of 0.0 Å for Pd and 1.2 Å for B", "note": "The lattice lengths are the unstrained crystal's, and the bare levels the strained film's.", "bare_work_function_eV": 4.28}, "fit": "2 cells of Pd₅B₂(100) on 3 of HfO₂(100), with [010] along [001], in 55.1 Å² and 155 atoms; the film is strained by +3.8% and −2.4% in the plane and −0.6% along its normal", "values": {"electron_barrier_eV": 2.9, "hole_barrier_eV": 3.41, "work_of_separation_J_per_m2": 1.58, "shortest_distance_across_A": 2.15, "interface_dipole_eV": 0.5}, "standard_errors": {"work_of_separation_J_per_m2": 0.03, "electron_barrier_eV": 0.06, "hole_barrier_eV": 0.06, "interface_dipole_eV": 0.16}, "definitions": {"electron_barrier_eV": "The substrate's conduction edge less the Fermi level.", "hole_barrier_eV": "The Fermi level less the substrate's valence edge.", "work_of_separation_J_per_m2": "The energy to part the interface into two relaxed slabs, with the film still strained.", "shortest_distance_across_A": "The shortest distance between an atom of the substrate and one of the film.", "interface_dipole_eV": "How far joining raises the film's levels against the substrate's, from where a common vacuum level puts them.", "standard_errors": "Rough allowances for tied endings, a field in a slab, charge in r²SCAN's bands or a semimetal's gap on the k-mesh. They aren't statistical, and leave out the method's own error."}, "search": ["the learned potential PET-MAD, with D3's dispersion, relaxed 48 placings of 3 pairs of endings, and has a work of separation of 1.61 J/m² for this one", "HfO₂ ends, before relaxing and in one cell of its face, in HfO₂, HfO₂ at 1.8 Å", "Pd₅B₂ ends, before relaxing and in one cell of its face, in Pd₂, Pd₂B₂ at 1.4 Å, Pd₂ at 2.7 Å"], "other_endings": ["in the same DFT with Pd₅B₂ ending in Pd₂, Pd₂B₂ at 1.3 Å, Pd₂ at 2.7 Å, which ranks 0.02 J/m² behind: electron barrier 2.78 eV, hole barrier 3.52 eV, dipole +0.83 eV and work of separation 1.52 J/m², with a bare work function of 4.49 eV for Pd₅B₂ and Pd–O nearest across (its joined cell's furthest atom, of O, moved 0.41 Å)", "in the same DFT with Pd₅B₂ ending in Pd₂B₂, Pd₂ at 1.5 Å, Pd₂ at 2.4 Å, which ranks 0.12 J/m² behind: electron barrier 2.38 eV, hole barrier 3.92 eV, dipole +1.58 eV and work of separation 1.44 J/m², with a bare work function of 4.84 eV for Pd₅B₂ and B–O nearest across (its joined cell's furthest atom, of O, moved 0.66 Å)", "another pair of endings ties with the first, in this ranking or in the potential's alone, so its values could have come first"], "bonding": "shortest distance across 2.15 Å (Pd–O, the film's atom first); contacts within 1.17 times their covalent radii and 0.7 Å of both atoms' shortest: Pd–O 9.1 per nm² at 2.15–2.32 Å, Pd–Hf 7.3 per nm² at 2.79–3.49 Å", "structure": {"cell_A": [[0.0, 5.152, 0.0], [-10.693, 0.0, 0.0], [0.0, 0.0, 44.8]], "symbols": "Hf O O Hf O O Hf O O Hf O O Hf O O Hf O O Hf O O Hf O O Hf O O Hf O O Hf O O Hf O O Hf O O Hf O O Hf O O Hf O O Hf O O Hf O O Hf O O Hf O O Hf O O Hf O O Hf O O Hf O O Hf O O Hf O O Hf O O Hf O O Hf O O Hf O O Hf O O Hf O O Hf O O Pd Pd B B Pd Pd Pd Pd Pd Pd B B Pd Pd Pd Pd B B Pd Pd Pd Pd Pd Pd B B Pd Pd Pd Pd B B Pd Pd Pd Pd Pd Pd B B Pd Pd Pd Pd B B Pd Pd Pd Pd Pd Pd B B Pd Pd", "substrate_atoms": 99, "positions_from_the_learned_potential_A": [[-7.13, 2.05, 7.08], [-5.35, 0.91, 6.74], [-5.35, 3.34, 6.8], [-5.35, 4.68, 8.34], [-7.13, 0.69, 8.59], [-7.13, 3.31, 8.64], [-7.13, 2.52, 10.57], [-5.35, 1.57, 10.56], [-5.35, 4.14, 10.4], [-5.35, 0.0, 12.24], [-7.13, 1.04, 12.24], [-7.13, 3.61, 12.24], [-7.13, 2.58, 14.02], [-5.35, 1.54, 14.02], [-5.35, 4.11, 14.02], [-5.35, 0.0, 15.81], [-7.13, 1.04, 15.81], [-7.13, 3.61, 15.81], [-7.13, 2.58, 17.59], [-5.35, 1.54, 17.59], [-5.35, 4.11, 17.59], [-5.35, 0.0, 19.37], [-7.13, 1.04, 19.37], [-7.13, 3.61, 19.37], [-7.13, 2.55, 21.1], [-5.35, 1.55, 21.15], [-5.34, 4.13, 21.17], [-5.35, 5.01, 23.07], [-7.13, 0.95, 22.99], [-7.14, 3.54, 22.93], [-7.12, 2.37, 24.6], [-5.34, 1.29, 24.74], [-5.38, 3.78, 24.73], [-3.56, 2.05, 7.08], [-1.78, 0.91, 6.74], [-1.78, 3.34, 6.8], [-1.78, 4.68, 8.34], [-3.56, 0.69, 8.59], [-3.57, 3.31, 8.64], [-3.56, 2.52, 10.57], [-1.78, 1.57, 10.56], [-1.78, 4.14, 10.4], [-1.78, 0.0, 12.24], [-3.56, 1.04, 12.24], [-3.56, 3.61, 12.24], [-3.56, 2.58, 14.02], [-1.78, 1.54, 14.02], [-1.78, 4.11, 14.02], [-1.78, 0.0, 15.81], [-3.56, 1.04, 15.81], [-3.56, 3.61, 15.81], [-3.56, 2.58, 17.59], [-1.78, 1.54, 17.59], [-1.78, 4.11, 17.59], [-1.78, 0.0, 19.37], [-3.56, 1.04, 19.37], [-3.56, 3.61, 19.37], [-3.56, 2.55, 21.1], [-1.78, 1.54, 21.15], [-1.79, 4.12, 21.17], [-1.78, 4.98, 23.06], [-3.55, 0.94, 22.99], [-3.57, 3.53, 22.94], [-3.56, 2.38, 24.61], [-1.79, 1.26, 24.77], [-1.77, 3.76, 24.73], [-0.0, 2.05, 7.08], [-8.91, 0.91, 6.74], [-8.91, 3.34, 6.8], [-8.91, 4.68, 8.34], [-10.69, 0.69, 8.59], [-0.0, 3.31, 8.64], [-10.69, 2.52, 10.57], [-8.91, 1.57, 10.56], [-8.91, 4.14, 10.4], [-8.91, 0.0, 12.24], [0.0, 1.04, 12.24], [0.0, 3.61, 12.24], [0.0, 2.58, 14.02], [-8.91, 1.54, 14.02], [-8.91, 4.11, 14.02], [-8.91, 0.0, 15.81], [0.0, 1.04, 15.81], [0.0, 3.61, 15.81], [0.0, 2.58, 17.59], [-8.91, 1.54, 17.59], [-8.91, 4.11, 17.59], [-8.91, 0.0, 19.37], [0.0, 1.04, 19.37], [0.0, 3.61, 19.37], [-10.69, 2.54, 21.09], [-8.91, 1.55, 21.14], [-8.91, 4.13, 21.17], [-8.91, 4.97, 23.09], [-0.0, 0.92, 22.99], [-10.69, 3.51, 22.93], [-10.68, 2.34, 24.59], [-8.89, 1.24, 24.76], [-8.9, 3.75, 24.74], [-2.78, 2.57, 38.06], [-5.46, 1.86, 38.06], [-1.27, 3.25, 36.78], [-3.95, 1.18, 36.78], [-4.77, 4.36, 36.91], [-2.1, 0.08, 36.9], [-5.67, 1.8, 35.45], [-3.0, 2.63, 35.45], [-3.53, 0.14, 34.4], [-0.85, 4.29, 34.41], [-1.67, 1.04, 33.89], [-4.34, 3.39, 33.89], [-5.37, 1.85, 32.81], [-2.69, 2.58, 32.81], [-1.92, 0.0, 31.89], [-4.6, 4.42, 31.89], [-5.66, 0.79, 30.76], [-2.99, 3.63, 30.77], [-3.8, 1.71, 30.33], [-1.14, 2.69, 30.25], [-4.4, 4.38, 29.25], [-1.77, 0.02, 29.21], [-2.67, 2.56, 27.75], [-5.32, 1.71, 27.87], [-0.8, 3.67, 27.97], [-3.45, 0.59, 27.86], [-4.79, 4.41, 26.68], [-1.99, 4.94, 26.58], [-8.13, 2.57, 38.06], [-0.11, 1.86, 38.06], [-6.62, 3.25, 36.78], [-9.29, 1.18, 36.78], [-10.12, 4.36, 36.91], [-7.44, 0.08, 36.9], [-0.32, 1.8, 35.45], [-8.34, 2.63, 35.45], [-8.88, 0.14, 34.4], [-6.2, 4.29, 34.41], [-7.01, 1.04, 33.89], [-9.69, 3.39, 33.89], [-0.02, 1.85, 32.81], [-8.04, 2.58, 32.81], [-7.27, 0.0, 31.89], [-9.95, 4.42, 31.89], [-0.33, 0.77, 30.73], [-8.34, 3.66, 30.75], [-9.16, 1.75, 30.26], [-6.49, 2.7, 30.31], [-9.8, 4.43, 29.25], [-7.08, 0.01, 29.26], [-7.92, 2.76, 27.75], [-10.64, 1.66, 27.73], [-6.09, 3.67, 28.08], [-8.77, 0.84, 28.17], [-10.0, 4.18, 26.64], [-7.53, 0.22, 26.67]], "relaxed_positions_A": [[-7.13, 2.05, 7.08], [-5.35, 0.91, 6.74], [-5.35, 3.34, 6.8], [-5.35, 4.68, 8.34], [-7.13, 0.69, 8.59], [-7.13, 3.31, 8.64], [-7.13, 2.52, 10.57], [-5.35, 1.57, 10.56], [-5.35, 4.14, 10.4], [-5.35, 0.0, 12.24], [-7.13, 1.04, 12.24], [-7.13, 3.61, 12.24], [-7.13, 2.58, 14.02], [-5.35, 1.54, 14.02], [-5.35, 4.11, 14.02], [-5.35, 0.0, 15.81], [-7.13, 1.04, 15.81], [-7.13, 3.61, 15.81], [-7.13, 2.58, 17.59], [-5.35, 1.54, 17.59], [-5.35, 4.11, 17.59], [-5.35, 0.0, 19.37], [-7.13, 1.04, 19.37], [-7.13, 3.61, 19.37], [-7.14, 2.55, 21.11], [-5.36, 1.54, 21.11], [-5.34, 4.13, 21.15], [-5.38, 5.02, 23.04], [-7.12, 1.0, 22.93], [-7.11, 3.58, 22.88], [-7.13, 2.46, 24.58], [-5.36, 1.29, 24.7], [-5.33, 3.79, 24.71], [-3.56, 2.05, 7.08], [-1.78, 0.91, 6.74], [-1.78, 3.34, 6.8], [-1.78, 4.68, 8.34], [-3.56, 0.69, 8.59], [-3.57, 3.31, 8.64], [-3.56, 2.52, 10.57], [-1.78, 1.57, 10.56], [-1.78, 4.14, 10.4], [-1.78, 0.0, 12.24], [-3.56, 1.04, 12.24], [-3.56, 3.61, 12.24], [-3.56, 2.58, 14.02], [-1.78, 1.54, 14.02], [-1.78, 4.11, 14.02], [-1.78, 0.0, 15.81], [-3.56, 1.04, 15.81], [-3.56, 3.61, 15.81], [-3.56, 2.58, 17.59], [-1.78, 1.54, 17.59], [-1.78, 4.11, 17.59], [-1.78, 0.0, 19.37], [-3.56, 1.04, 19.37], [-3.56, 3.61, 19.37], [-3.58, 2.53, 21.08], [-1.78, 1.57, 21.09], [-1.74, 4.13, 21.19], [-1.83, 4.95, 23.07], [-3.57, 0.95, 22.92], [-3.6, 3.52, 22.91], [-3.65, 2.36, 24.56], [-1.91, 1.18, 24.79], [-1.86, 3.68, 24.7], [-0.0, 2.05, 7.08], [-8.91, 0.91, 6.74], [-8.91, 3.34, 6.8], [-8.91, 4.68, 8.34], [-10.69, 0.69, 8.59], [-0.0, 3.31, 8.64], [-10.69, 2.52, 10.57], [-8.91, 1.57, 10.56], [-8.91, 4.14, 10.4], [-8.91, 0.0, 12.24], [0.0, 1.04, 12.24], [0.0, 3.61, 12.24], [0.0, 2.58, 14.02], [-8.91, 1.54, 14.02], [-8.91, 4.11, 14.02], [-8.91, 0.0, 15.81], [0.0, 1.04, 15.81], [0.0, 3.61, 15.81], [0.0, 2.58, 17.59], [-8.91, 1.54, 17.59], [-8.91, 4.11, 17.59], [-8.91, 0.0, 19.37], [0.0, 1.04, 19.37], [0.0, 3.61, 19.37], [-10.69, 2.58, 21.14], [-8.93, 1.55, 21.18], [-8.94, 4.15, 21.18], [-8.91, 5.09, 23.09], [-0.1, 0.92, 22.98], [-10.6, 3.53, 23.06], [-10.9, 2.29, 24.64], [-8.98, 1.58, 24.54], [-8.42, 4.16, 24.87], [-2.71, 2.54, 38.06], [-5.39, 1.83, 38.06], [-1.2, 3.23, 36.78], [-3.87, 1.15, 36.78], [-4.7, 4.33, 36.91], [-2.03, 0.05, 36.91], [-5.6, 1.77, 35.45], [-2.93, 2.6, 35.45], [-3.46, 0.11, 34.41], [-0.78, 4.26, 34.41], [-1.6, 1.01, 33.89], [-4.27, 3.36, 33.89], [-5.3, 1.82, 32.81], [-2.62, 2.55, 32.81], [-1.85, -0.03, 31.89], [-4.53, 4.39, 31.89], [-5.57, 0.77, 30.78], [-2.89, 3.59, 30.78], [-3.71, 1.68, 30.34], [-1.02, 2.69, 30.28], [-4.28, 4.35, 29.26], [-1.64, -0.01, 29.21], [-2.57, 2.54, 27.88], [-5.21, 1.66, 27.86], [-0.68, 3.63, 27.94], [-3.33, 0.58, 27.88], [-4.69, 4.37, 26.69], [-1.9, 4.88, 26.6], [-8.06, 2.54, 38.06], [-0.04, 1.83, 38.06], [-6.55, 3.23, 36.78], [-9.22, 1.15, 36.78], [-10.04, 4.33, 36.91], [-7.37, 0.05, 36.91], [-0.25, 1.77, 35.45], [-8.27, 2.6, 35.45], [-8.8, 0.11, 34.41], [-6.13, 4.26, 34.41], [-6.94, 1.01, 33.89], [-9.62, 3.36, 33.89], [0.05, 1.82, 32.81], [-7.97, 2.55, 32.81], [-7.2, -0.03, 31.89], [-9.88, 4.39, 31.89], [-0.25, 0.76, 30.75], [-8.27, 3.63, 30.74], [-9.07, 1.71, 30.26], [-6.4, 2.67, 30.29], [-9.67, 4.38, 29.19], [-6.96, -0.0, 29.25], [-7.83, 2.72, 27.77], [-10.54, 1.61, 27.74], [-5.96, 3.59, 28.15], [-8.62, 0.81, 28.14], [-9.91, 4.1, 26.51], [-7.42, 0.13, 26.63]], "largest_force_eV_per_A": 0.042}, "notes_on_the_results": {"warnings": ["The crystals have begun to react or mix, and the values include that. These atoms have lost at least half of their shortest bonds to their own crystal, and are bonded to the other: 1 Pd of Pd₅B₂ (from B to O)."]}, "run_times": ["structure search with the learned potential PET-MAD and D3 (155 atoms): 416 s on 16 vCPUs (AMD EPYC).", "r²SCAN+rVV10 potentials and edges of a bulk crystal in our DFT code (6 atoms): 4 s on 16 vCPUs (AMD EPYC).", "HSE06 band edges of a bulk crystal in our DFT code (6 atoms): 7 s on 16 vCPUs (AMD EPYC).", "r²SCAN+rVV10 relaxation of a slab in our DFT code, 7 runs (56 to 155 atoms): 76 to 1,257 s each on 16 vCPUs (AMD EPYC).", "r²SCAN+rVV10 single point of a slab in our DFT code, 7 runs (56 to 155 atoms): 51 to 903 s each on 16 vCPUs (AMD EPYC, Intel Xeon)."]}